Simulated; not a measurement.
{"formula": "BaRh4As2", "space_group": "P4_2/mnm", "property": "orbital make-up of the electronic states", "method": {"name": "r²SCAN, with Löwdin's projections of the states", "program": "our DFT code", "known_error": "In our tests on 61 crystals, our DFT code and VASP agreed within 0.05 eV on a centre and 1 point on a share nine times in ten, but another choice of orbitals often changes a share by 10 to 60% of itself, and typically moves a centre by 0.1 eV, or by 0.3 for an early metal's d and 0.7 for a metal's p."}, "notes": ["Our DFT code projects the states on free atoms' orbitals, made orthogonal by Löwdin's method, and our own script averages over energy, so counts and shares are approximate.", "A shell's centre is the mean energy of the middle 80% of its filled states, over all its element's atoms, and its marks are the means around their 10% and 90% points. Its count includes its share of the bonds, so a formally empty shell has one too.", "Energies are from the Fermi level, and states are counted down to −12 eV, or −17 for Ba 5p, As 4s and As 4p. A shell may have gaps between its marks, so its centre is a mean and needn't be a level. Weight in a distant band can pull a mark far out, and the centre too.", "Densities of states are of both spins, and are converged to about 5%, except beside narrow peaks and in dips. Those at the Fermi level are averaged over about 0.1 eV, so beside a steep edge they take in its tail.", "The rest of the states lies in shells that aren't named, such as most elements' outer s, or in no orbital, as between the atoms. Most metals' empty p shells aren't projected on, so their neighbours' counts and shares take in part of that weight.", "The empty d shell of Ba is projected on for the shares, and not for the counts.", "The d shell of Ba is wide enough to take in part of the neighbours' states, so its weight at the Fermi level can be too high.", "These states are calculated without spin–orbit coupling, which would split Ba 5p."], "structure": {"cell": {"a": 8, "c": 3.826}, "sites": [["Ba", "2a", 0, 0, 0], ["Rh", "8i", 0.1568, 0.5787, 0], ["As", "4f", 0.2711, 0.2711, 0]], "relaxed_in": "r²SCAN", "starting_structure": "a guess, made by putting other elements into a known structure and scaling its cell"}, "values": {"filled_shells": {"Ba 5p": {"electrons_per_atom": 5.9, "centre_eV": -12.92, "lower_mark_eV": -13.8, "upper_mark_eV": -9.9}, "Rh 4d": {"electrons_per_atom": 8.3, "centre_eV": -2.53, "lower_mark_eV": -4.9, "upper_mark_eV": -0.7}, "As 4s": {"electrons_per_atom": 1.6, "centre_eV": -11.89, "lower_mark_eV": -13.7, "upper_mark_eV": -7.7}, "As 4p": {"electrons_per_atom": 3.6, "centre_eV": -4.26, "lower_mark_eV": -6.3, "upper_mark_eV": -1.4}}, "states_at_the_fermi_level_per_eV_per_atom": 0.69, "mean_states_per_eV_per_atom_in_ranges_from_the_fermi_level": {"−1.5 to 0 eV": 1.0, "−0.3 to 0 eV": 0.69, "0 to 0.3 eV": 0.87, "0 to 1.5 eV": 0.62}, "shares_at_the_fermi_level_percent": {"Rh 4d": 76, "As 4p": 12, "Ba 5d": 5, "As 4s": 2, "the rest": 5}, "states_at_the_fermi_level_per_eV_per_atom_of_its_element": {"Ba 5d": 0.24, "Rh 4d": 0.92, "As 4s": 0.046, "As 4p": 0.29}}, "ground_state": {"method": "r²SCAN", "program": "our DFT code", "energy_above_hull_meV_per_atom": 115, "magnetic_order": "none"}, "notes_on_the_results": {"notes": ["Within 1.5 eV of the Fermi level the density of states, per eV and atom and averaged over about 0.1 eV, is highest (1.35) at −1.10 eV. Within 1.5 eV of the Fermi level it is lowest (0.36) at +0.70 eV."]}, "run_times": {"this_property": ["Our DFT code, r²SCAN single point with density of states, 2 runs (14 atoms, 225 k-points, 1,377-point k-mesh for the density of states): 19 to 41 s each on 16 vCPUs.", "Of these, the runs added for the analysis of the shells (methods run: r²SCAN) used 11 vCPU-minutes.", "Of these, the runs added for the analysis of the Fermi level (methods run: r²SCAN) used 5.1 vCPU-minutes.", "A calculation may also rest on runs that weren't added for it."]}}